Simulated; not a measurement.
{"formula": "Mg3MnN3", "space_group": "Cmcm", "property": "effective masses", "method": {"name": "r²SCAN without spin–orbit coupling or phonons, as the bare bands' conductivity masses, averaged over each edge's carriers at 300 K", "program": "The DFT code and BoltzTraP2 26.3.1", "known_error": "We have no test on magnets, whose masses depend strongly on the functional."}, "notes": ["A carrier's mass is the harmonic mean over directions.", "The distance to the next band is the least at one k-point, among the states within 0.1 eV of the edge.", "The moments are held in their order, which a real crystal may have lost at 300 K. Another order, even of nearly the same energy, can halve or double a heavy mass.", "Values are capped at 50 mₑ. A heavier mass is only rough, and the interpolation's noise can make it far too light.", "Coordinates of k are in the reciprocal axes of the conventional cell.", "The remaining notes are on the crystal's structure and ground state.", "r²SCAN can choose the wrong magnetic order, or give one to a crystal that really has none."], "caution": "Some of these results are doubtful; see the notes after them.", "structure": {"cell": {"a": 7.752, "b": 9.628, "c": 4.32}, "sites": [["Mg", "4c", 0, 0.1055, 0.25], ["Mg", "8g", 0.2221, 0.3899, 0.25], ["Mn", "4c", 0, 0.6962, 0.25], ["N", "4c", 0, 0.8815, 0.25], ["N", "8g", 0.204, 0.617, 0.25]], "relaxed_in": "r²SCAN", "starting_structure": "a guess, made by putting other elements into another crystal's structure, and relaxing or resizing it with learned potentials"}, "values": {"electron_mass_mₑ": 1.7, "electron_masses_by_direction_mₑ": {"along a": 0.96, "along c": 2.0, "along b": 4.6}, "electron_density_of_states_mass_mₑ": 4.8, "effective_density_of_conduction_states_at_300_K_per_cm3": 2.7e+20, "conduction_bottom_at": "zone-boundary point k = (0.5, 0.5, 0)", "distance_to_the_next_conduction_band_of_its_spin_eV": 0.01, "hole_mass_mₑ": 0.79, "hole_masses_by_direction_mₑ": {"along c": 0.27, "along a": 10, "along b": "over 50"}, "hole_density_of_states_mass_mₑ": 4.9, "effective_density_of_valence_states_at_300_K_per_cm3": 2.7e+20, "valence_top_at": "near k = (0.58, 0.01, 0.5)", "distance_to_the_next_valence_band_of_its_spin_eV": 0.11}, "ground_state": {"method": "r²SCAN", "program": "dft", "energy_above_hull_meV_per_atom": 83, "magnetic_order": "antiferromagnetic"}, "notes_on_the_results": {"notes": ["Holes, whose edge lies at a point near k = (0.58, 0.01, 0.5): 0.27 mₑ along c, 10.5 along a and 130 along b, with a harmonic mean of 0.79. Their density-of-states mass, with all bands and valleys, is 4.85 mₑ. At the edge's own wavevector, the next band of its spin lies 0.50 eV lower. Among the states within 0.1 eV of the edge, that vertical distance falls to about 0.11 eV.", "HSE06 puts the conduction bottom at zone-boundary point k = (0, 0, 0.5), so the electrons' masses may differ from these.", "HSE06 puts the valence top near k = (0.33, 0, 0.5), so the holes' masses may differ from these.", "The gap of these bands, 0.98 eV, is well under HSE06's, 1.66, but HSE06 can overstate the gaps of such compounds, so either may be the nearer.", "The remaining notes are on the crystal's structure and ground state.", "Learned potentials relaxed some other structures of this formula and put them higher, and DFT didn't calculate them, so one may still be lower.", "Without a U, the gap in r²SCAN of a compound with moments on an open d shell can be several times too narrow."]}, "run_times": {"this_property": ["r²SCAN single point with band energies, 7 runs (14 atoms, 240 k-points, spin-polarised): from 11 s (bands at 1 k-point) to 45 s (bands at 320 k-points) on 16 vCPUs (AMD EPYC), summing to 3.8 min.", "BoltzTraP2, band interpolation and Boltzmann transport (14 atoms, 10 bands, 810 irreducible k-points): 50 s on 4 vCPUs (AMD EPYC).", "Together these used 63 vCPU-minutes."]}}